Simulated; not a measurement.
{"property": "how strain changes a point defect's energies", "host": "4H-SiC", "formula": "SiC", "defect": "Mg on a site of Si paired with an interstitial H", "symbol": "Mg_Si–H_i", "method": "Plane-wave PAW DFT, in a supercell of 400 sites with one k-point at Γ, Gaussian smearing of 0.01 eV and no symmetry, at 0 K and without vibrations, dispersion or spin–orbit coupling. Each charge starts from its own lowest site, structure and spin, which a search of many sites, rebonded shapes and random moves had found in r²SCAN and HSE06, without strain and with an older build. HSE06 relaxed the atoms to 0.005 eV/Å without strain, and to 0.01 at each strain of the series. DD-r²SCAN and r²SCAN each moved the atoms again, without strain. Each method has its own lattice and elastic constants, and its cutoff's middle is 510 eV in HSE06, 570 eV in DD-r²SCAN and 570 eV in r²SCAN. DD-r²SCAN is a dielectric-dependent global hybrid on r²SCAN, whose 15.1% of exact exchange is the inverse of r²SCAN's optical permittivity. G₀W₀ gives only the slope of the host's gap, on r²SCAN's orbitals and lattice and among 6×6×2 k-points. Each relaxed cell was searched for lower electronic states, with an open shell's net spin held. A strained one starts from the unstrained structure and magnetic order, so another form may come lower under strain. Dipoles come from the stress less the perfect supercell's, averaged over the defect's own symmetry. Charged formation energies have Kumagai and Oba's correction, with r²SCAN's static permittivity and its slope in the strain. Their dipoles take the band edge's own slope, in place of the program's estimated offset.", "known_error": "Against measurements, and as a share of their mean size, HSE06 missed the volumes of 12 dopants in Si, Ge, GaAs and diamond by 20% on average, the pressure shifts of 16 levels in Si, Ge, GaAs and InP by 19%, and the traceless dipoles of 6 defects in Si and diamond by 26%, with every clear sign right. Most of those levels' shifts are largely the band's own. No other host was checked, and so no oxide or nitride.", "definitions": "Strain and stress are positive in tension. The conventional cell's a lies along x and its b in the plane of x and y, and tensors are listed as xx, yy, zz, yz, xz and xy. The elastic dipole is minus the formation energy's slope in the strain, with the atoms' chemical potentials fixed. The relaxation volume is that energy's slope in the pressure, where 1 Å³ is 6.24 meV/GPa. It's the crystal's change of volume at a fixed number of sites. An atom's listed neighbours are only its nearest, and may leave out bonds that are over about a tenth longer. A charged defect's values depend on where its electrons go, and have the Fermi level tied to the valence band's top unless they name the conduction band. Where a strain splits either edge, dipoles and slopes take its mean, while the series takes the highest valence state and the lowest conduction one. Under biaxial strain the crystal is a film on the named plane with a free face, and under uniaxial stress a bar along the named direction with free sides, both by linear elasticity. Slopes are for the printed orientation under each equivalent plane or direction. The series takes at each sign the one that lowers the energy most, as if the defect could turn. Each charge is oriented and turned by itself, so the difference of two charges' printed slopes needn't be a level's. The values hold only for the printed form and its copies under the host's symmetry. Any form on an unlike site or along an unlike bond (basal instead of along c, or the reverse) wasn't strained, though it can lie close in energy and have slopes of the other sign.", "notes": [], "host_crystal": {"space_group": "P6_3mc", "a_b_c_Å": {"HSE06": [3.073, 3.073, 10.056], "DD-r²SCAN": [3.069, 3.069, 10.048], "r²SCAN": [3.078, 3.078, 10.077]}, "volume_per_atom_Å3": {"HSE06": 10.28, "DD-r²SCAN": 10.25, "r²SCAN": 10.33}, "bulk_modulus_GPa": {"HSE06": 232, "DD-r²SCAN": 235, "r²SCAN": 227}, "elastic_constants_in_HSE06_GPa": {"C11": 528, "C12": 115, "C13": 57, "C33": 577, "C44": 171, "C66": 207}, "band_gap_eV": {"HSE06": 3.15, "DD-r²SCAN": 3.51, "r²SCAN": 2.61}, "gap_under_pressure_meV_per_GPa": {"HSE06": 2.3, "DD-r²SCAN": 3.0, "r²SCAN": 2.3, "G₀W₀": 4.4}, "dipole_to_add_per_unit_charge_for_the_conduction_band_in_HSE06_eV": [-2.6, -2.6, 6.8, 0.0, 0.0, 0.0]}, "states": [{"charge": 1, "net_spin_μB": 2, "structure_in_HSE06": {"point_group_within_0.04_Å": "m", "in_words": "One H lies between the sites, with 1 C at 1.09 Å. One Mg has 4 C at 2.10 to 2.16 Å, and lies on a site of Si, which in the perfect crystal has 4 neighbours at a mean 1.88 Å. The host's other largest moves are C by 0.35 Å. The largest moments, in μB, are 0.34 on C, 0.34 on C, 0.33 on C and 0.11 on Mg.", "nearest_atoms_Å": ["H -1.30 0.75 -0.53", "Mg 1.30 -0.75 0.53", "C -0.43 0.25 -0.12", "C 1.39 -2.79 -0.06", "C 3.11 0.19 -0.06", "C 1.39 -0.80 2.69"]}, "Bader_charges_and_volumes_in_HSE06": "H +0.07 e and 2.4 Å³; Mg +1.63 e and 5.3 Å³; the perfect host's C -2.87 e and 16.3 Å³; the perfect host's Si +2.87 e and 4.3 Å³", "elastic_dipole_eV": {"HSE06": [15.8, 15.4, 8.5, 0.4, -0.6, -0.4], "DD-r²SCAN": [16.0, 15.5, 8.5, 0.4, -0.6, -0.4], "r²SCAN": [15.6, 15.2, 8.0, 0.3, -0.6, -0.3]}, "relaxation_volume_Å3": {"HSE06": 9.1, "DD-r²SCAN": 9.1, "r²SCAN": 9.1}, "relaxation_volume_with_the_Fermi_level_at_the_conduction_band_Å3": {"HSE06": 9.5, "DD-r²SCAN": 9.6, "r²SCAN": 9.5}, "slopes_of_the_formation_energy": {"meV_per_%_of_biaxial_strain": {"(0 0 1)": {"HSE06": -295, "DD-r²SCAN": -300, "r²SCAN": -293}}, "meV_per_%_of_strain_under_uniaxial_stress": {"[1 0 0], [0 1 0]": {"HSE06": -119, "DD-r²SCAN": -122, "r²SCAN": -120}, "[1 1 0]": {"HSE06": -111, "DD-r²SCAN": -114, "r²SCAN": -113}}}}, {"charge": 0, "net_spin_μB": 1, "structure_in_HSE06": {"point_group_within_0.04_Å": "1", "in_words": "One Mg has 1 H at 1.74 Å, 3 C at 2.00 to 2.07 Å and 2 Si at 2.73 to 2.76 Å, and lies 0.50 Å from a site of Si, which in the perfect crystal has 4 neighbours at a mean 1.88 Å. One H lies between the sites, with 1 C at 1.08 Å. The host's other largest moves are C by 0.34 Å. The largest moments, in μB, are 0.39 on C.", "nearest_atoms_Å": ["Mg 0.29 -0.16 -0.80", "H -0.29 0.16 0.81", "C 0.16 -0.10 1.75", "C 1.98 0.88 -1.03", "C -1.48 0.84 -0.99", "C 0.21 -2.21 -1.04", "Si 1.83 0.80 -2.85", "Si 0.22 -1.96 -2.90"]}, "Bader_charges_and_volumes_in_HSE06": "Mg +1.63 e and 4.9 Å³; H -0.11 e and 3.6 Å³", "elastic_dipole_eV": {"HSE06": [17.1, 11.8, 13.8, 2.1, -2.9, 0.6], "DD-r²SCAN": [17.6, 12.2, 13.8, 2.0, -2.7, 0.6], "r²SCAN": [16.8, 11.8, 13.6, 2.1, -3.0, -0.8]}, "relaxation_volume_Å3": {"HSE06": 9.8, "DD-r²SCAN": 9.9, "r²SCAN": 9.9}, "slopes_of_the_formation_energy": {"meV_per_%_of_biaxial_strain": {"(0 0 1)": {"HSE06": -262, "DD-r²SCAN": -272, "r²SCAN": -261}}, "meV_per_%_of_strain_under_uniaxial_stress": {"[1 0 0]": {"HSE06": -136, "DD-r²SCAN": -141, "r²SCAN": -135}, "[1 1 0]": {"HSE06": -94, "DD-r²SCAN": -99, "r²SCAN": -81}, "[0 1 0]": {"HSE06": -82, "DD-r²SCAN": -86, "r²SCAN": -98}}}}, {"charge": -1, "net_spin_μB": 0, "structure_in_HSE06": {"point_group_within_0.1_Å": "m", "in_words": "One Mg has 1 H at 1.73 Å, 3 C at 2.00 to 2.06 Å and 2 Si at 2.75 Å, and lies 0.46 Å from a site of Si, which in the perfect crystal has 4 neighbours at a mean 1.88 Å. One H lies between the sites, with 1 C at 1.08 Å.", "nearest_atoms_Å": ["Mg -0.30 -0.17 -0.79", "H 0.30 0.17 0.79", "C -0.17 -0.10 1.73", "C -0.22 -2.16 -1.06", "C -1.98 0.89 -1.06", "C 1.47 0.85 -1.02", "Si -0.22 -1.97 -2.87", "Si -1.82 0.79 -2.87"]}, "Bader_charges_and_volumes_in_HSE06": "Mg +1.64 e and 4.7 Å³; H -0.09 e and 3.5 Å³", "elastic_dipole_eV": {"HSE06": [14.0, 14.8, 15.1, 1.8, 3.1, -0.7], "DD-r²SCAN": [14.4, 15.1, 15.1, 1.7, 3.0, -0.6], "r²SCAN": [13.9, 14.6, 14.7, 1.7, 2.9, -0.6]}, "relaxation_volume_Å3": {"HSE06": 10.1, "DD-r²SCAN": 10.1, "r²SCAN": 10.2}, "relaxation_volume_with_the_Fermi_level_at_the_conduction_band_Å3": {"HSE06": 9.7, "DD-r²SCAN": 9.7, "r²SCAN": 9.8}, "slopes_of_the_formation_energy": {"meV_per_%_of_biaxial_strain": {"(0 0 1)": {"HSE06": -258, "DD-r²SCAN": -268, "r²SCAN": -259}}, "meV_per_%_of_strain_under_uniaxial_stress": {"[1 0 0], [1 1 0]": {"HSE06": -97, "DD-r²SCAN": -102, "r²SCAN": -99}, "[0 1 0]": {"HSE06": -111, "DD-r²SCAN": -116, "r²SCAN": -113}}}}], "levels": [{"transition": "(+1/0)", "notes": ["In r²SCAN it lies outside the gap."], "above_the_valence_band_eV": {"HSE06": 0.28, "DD-r²SCAN": 0.37, "r²SCAN": -0.01}, "growth_of_its_distance_from_the_valence_band_meV_per_GPa": {"HSE06": 5, "DD-r²SCAN": 5, "r²SCAN": 5}, "growth_of_its_distance_from_the_conduction_band_meV_per_GPa": {"HSE06": -2, "DD-r²SCAN": -2, "r²SCAN": -3}}, {"transition": "(0/-1)", "above_the_valence_band_eV": {"HSE06": 0.72, "DD-r²SCAN": 0.87, "r²SCAN": 0.49}, "growth_of_its_distance_from_the_valence_band_meV_per_GPa": {"HSE06": 1, "DD-r²SCAN": 1, "r²SCAN": 2}, "growth_of_its_distance_from_the_conduction_band_meV_per_GPa": {"HSE06": 1, "DD-r²SCAN": 1, "r²SCAN": 1}}], "agreement_of_the_methods": "Each of the defect's volumes and slopes has 3 methods. Of the 16 that aren't close to zero, they agree on every sign, and their range is a median 3% of the largest size. They agree on the order of the charges' volumes.", "series_in_HSE06": {"hydrostatic_pressure": {"volume_change_%": [-1.5, 0.0, 1.5], "pressure_GPa": [3.6, 0.0, -3.38], "band_gap_eV": [3.153, 3.146, 3.138], "charge_+1": {"change_in_formation_energy_meV": [199, 0, -197], "the_same_at_the_conduction_band_meV": [206, 0, -205], "mean_distance_from_H_to_its_1_nearest_C_Å": [1.087, 1.088, 1.089], "mean_distance_from_Mg_to_its_4_nearest_C_Å": [2.111, 2.126, 2.14]}, "charge_0": {"change_in_formation_energy_meV": [213, 0, -215], "mean_distance_from_Mg_to_its_1_nearest_H_Å": [1.729, 1.741, 1.755], "mean_distance_from_H_to_its_1_nearest_C_Å": [1.085, 1.083, 1.081]}, "charge_-1": {"change_in_formation_energy_meV": [218, 0, -220], "mean_distance_from_Mg_to_its_1_nearest_H_Å": [1.72, 1.73, 1.74], "mean_distance_from_H_to_its_1_nearest_C_Å": [1.086, 1.084, 1.082]}, "(+1/0)_above_the_valence_band_eV": [0.292, 0.259], "(0/-1)_above_the_valence_band_eV": [0.722, 0.717, 0.712]}, "biaxial_strain_on_(0 0 1)": {"strain_%": [-2.0, -1.0, 0.0, 1.0, 2.0], "stress_GPa": [-13.7, -6.58, 0.0, 6.06, 11.62], "volume_change_per_unit_strain": 1.8, "band_gap_eV": [2.986, 3.073, 3.146, 3.145, 3.042], "rise_of_the_valence_top_beyond_its_mean_slope_meV": [13, 3, 0, 64, 161], "charge_+1": {"change_in_formation_energy_meV": [581, 293, 0, -236, -445], "the_same_at_the_conduction_band_meV": [421, 220, 0, -237, -549], "mean_distance_from_H_to_its_1_nearest_C_Å": [1.086, 1.087, 1.088, 1.089, 1.091], "mean_distance_from_Mg_to_its_4_nearest_C_Å": [2.09, 2.107, 2.126, 2.145, 2.164]}, "charge_0": {"change_in_formation_energy_meV": [503, 258, 0, -266, -537], "mean_distance_from_Mg_to_its_1_nearest_H_Å": [1.719, 1.73, 1.741, 1.751, 1.758], "mean_distance_from_H_to_its_1_nearest_C_Å": [1.086, 1.084, 1.083, 1.081, 1.08]}, "charge_-1": {"change_in_formation_energy_meV": [496, 253, 0, -321, -675], "mean_distance_from_Mg_to_its_1_nearest_H_Å": [1.714, 1.722, 1.73, 1.737, 1.744], "mean_distance_from_H_to_its_1_nearest_C_Å": [1.086, 1.085, 1.084, 1.084, 1.083]}, "(+1/0)_above_the_valence_band_eV": [0.2], "(0/-1)_above_the_valence_band_eV": [0.709, 0.712, 0.717, 0.662, 0.579]}, "uniaxial_stress_along_[1 0 0]_unless_another_is_named": {"strain_%": [-1.0, 0.0, 1.0], "stress_GPa": [-5.12, 0.0, 4.87], "volume_change_per_unit_strain": 0.71, "band_gap_eV": [3.04, 3.146, 3.069], "rise_of_the_valence_top_beyond_its_mean_slope_meV": [55, 0, 50], "charge_+1": {"direction": ["[1 1 0]", null, "[1 0 0]"], "change_in_formation_energy_meV": [158, 0, -74], "the_same_at_the_conduction_band_meV": [52, 0, -151], "mean_distance_from_H_to_its_1_nearest_C_Å": [1.088, 1.088, 1.089], "mean_distance_from_Mg_to_its_4_nearest_C_Å": [2.119, 2.126, 2.133]}, "charge_0": {"direction": ["[0 1 0]", null, "[1 0 0]"], "change_in_formation_energy_meV": [70, 0, -139], "mean_distance_from_Mg_to_its_1_nearest_H_Å": [1.737, 1.741, 1.744], "mean_distance_from_H_to_its_1_nearest_C_Å": [1.083, 1.083, 1.082]}, "charge_-1": {"direction": ["[1 0 0]", null, "[0 1 0]"], "change_in_formation_energy_meV": [40, 0, -163], "mean_distance_from_Mg_to_its_1_nearest_H_Å": [1.727, 1.73, 1.735], "mean_distance_from_H_to_its_1_nearest_C_Å": [1.085, 1.084, 1.084]}, "(0/-1)_above_the_valence_band_eV": [0.687, 0.717, 0.692]}}, "run_times": ["HSE06 relaxation and search for lower states of the perfect supercell, in the DFT code (400 atoms): 40 s on one H200.", "HSE06 relaxation and search for lower states, in the DFT code, 3 runs (401 atoms): 45 to 54 s each on one H100.", "HSE06 relaxations and searches for lower states under strain of the perfect supercell, in the DFT code, 3 runs (400 atoms): 72 to 78 s each on one H200.", "HSE06 relaxations and searches for lower states under strain of the perfect supercell, in the DFT code, 2 runs (400 atoms): 73 to 140 s each on one H100.", "HSE06 relaxations and searches for lower states under strain, in the DFT code, 3 runs (401 atoms): 296 to 346 s each on one H100.", "DD-r²SCAN relaxation and search for lower states of the perfect supercell, in the DFT code (400 atoms): 55 s on one H200.", "DD-r²SCAN relaxation and search for lower states, in the DFT code, 3 runs (401 atoms): 59 to 63 s each on one H100.", "r²SCAN relaxation and search for lower states of the perfect supercell, in the DFT code (400 atoms): 135 s on 16 vCPUs (AMD EPYC).", "r²SCAN relaxation and search for lower states, in the DFT code, 3 runs (401 atoms): 209 to 1,349 s each on 16 vCPUs (Intel Xeon)."]}